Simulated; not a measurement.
{"reaction": "W(CH3)6 + OH → W(CH2)(CH3)5 + H2O", "what": "Abstraction in the gas: OH takes H from C.", "about": "One reaction of two uncharged molecules in the gas. The first is a precursor for atomic layer or chemical vapour deposition, a fragment of one or the product of its earlier exchanges, and the other a co-reactant, etchant, by-product or radical that it may meet. Such reactions run where doses overlap, and are only analogues of those on a surface. The reaction was listed by rule, so the same pair may react faster in another way, and its molecules may never have been made. Each is taken as a monomer, though some, such as BH3 and many of Al's, dimerise. Formulas show which atoms are joined, and no multiple bonds.", "method": {"program": "PySCF 2.15.1, in Gaussian basis sets with density fitting. Elements beyond Kr have scalar-relativistic core potentials, and lighter ones no relativity.", "search": "The learned potential OrbMol-v2 searched each molecule's shapes, conformers and spins. It sought the path from random guesses with the bonds half made, and by drawing the free molecules together, and followed each saddle down on both sides. Isomers of one complex are taken to interconvert freely.", "structures": "The lowest few forms of each molecule and the lowest path's saddles were relaxed in ωB97X-D3(BJ), in def2-TZVP with def2-SVP on C and H. So were that path's intermediates, and the reactants' complex and the deepest one where the potential binds them by over 34 kJ/mol, in one whole spin. That functional also gave the harmonic vibrations (by finite differences), the dipoles, the Mayer bond orders and the Hirshfeld charges, whose free atoms are spherical, spin-restricted Hartree–Fock ones.", "energies": "Single points on those structures in def2-TZVPD, with no counterpoise correction. ωB97M-V is the main method, and each molecule has the spin that is lowest in it. Open shells are unrestricted, and so is a singlet saddle, pair's complex or molecule with a partly filled d shell, where ωB97X-D3(BJ) finds that lower. Those states were tested for stability only in that functional, from which the others start. The d⁰ molecules of Cr, Ru and Os were tested too, unless a doubt says otherwise, but are taken as open shells only where all four functionals prefer that by 8 kJ/mol or more, since exact exchange favours it. Other singlet molecules are restricted and untested. r²SCAN has no exact exchange, and usually puts barriers too low. Spin–orbit coupling is left out, but for the levels of free O, OH and halogen atoms, which are from separate first-order PBE0 runs in our DFT code.", "thermal_terms": "Ideal gases at 1 bar, of rigid rotors with unscaled harmonic vibrations, each in one conformer. The entropy of modes under about 100 cm⁻¹ is damped by Grimme's formula. All the methods share these terms.", "rates": "Transition-state theory from the free reactants over each saddle, with Eckart's tunnelling. That is in series with their meeting, as hard spheres 5 Å across, and with the products' parting, by detailed balance with such a meeting (or for a single product, with its falling apart at kT/h). They're forward rates, in the limit of high pressure, with any complex in a steady state. An error of 10 kJ/mol changes one eightfold at 300 °C. The shared entropies' error can be tenfold too, and isn't in the spread."}, "known_errors": ["Against measurements on small molecules, ωB97M-V missed three of our five marks. Its reaction enthalpies are off by 7 kJ/mol on average (8%) in 27 cases with no transition metal, which passed, and by 20 (24%) in 14 with one, which missed. Its 16 rates of abstraction are off threefold on average, which passed. Its 12 other rates are off twentyfold, and their changes between like cases by 106%, which missed. The worst are its only two of transition metals: Ti(NMe2)4 with NH3 is ten million times too slow, for no known reason, and Fe(CO)4 with H2, which changes spin, 20,000 times too fast. Its 20 activation energies are off by 7 kJ/mol (42%), which missed. In that order CCSD(T), which lacks that Ti case, is off by 6%, 16%, elevenfold, eightfold and 21%. Four more cases have no calculated rate. Nearly all the rates are of silanes and germanes, and none is of Mo, W, Ru, Rh or Ir, nor of an exchange between centres, a silylation, an addition to an oxo or a transfer of O.", "In 47 random cases with a rate, most of them small, a separate search from other random starts gave one over ten times higher in 1 (2%), by 300,000 times, and over ten times lower in 2.", "DFT refines only the potential's lowest saddle for a stage, unless that fails. "], "molecules": {"W(CH3)6": {"spin": "singlet", "reacting_bonds": ["C–H 1.10 Å, order 0.94"], "charges_e": ["W +0.64", "C -0.24"], "dipole_D": 1.19, "symmetry_number": 3}, "OH": {"spin": "doublet", "dipole_D": 1.75, "symmetry_number": 1}, "W(CH2)(CH3)5": {"spin": "doublet", "charges_e": ["W +0.63"], "dipole_D": 0.59, "symmetry_number": 1}, "H2O": {"spin": "singlet", "reacting_bonds": ["O–H 0.96 Å, order 1.00"], "dipole_D": 2.05, "symmetry_number": 2}}, "reaction_enthalpy_at_298_K_kJ_mol": {"ωB97M-V": -84.2, "PW6B95-D3(BJ)": -85.9, "PBE0-D3(BJ)": -87.0, "r²SCAN-D4": -92.3, "range": "8.1 kJ/mol, 9% of their mean size", "signs": "agree"}, "of_which_zero_point_kJ_mol": -4.3, "reaction_entropy_at_298_K_J_mol_K": 29.9, "ωB97M-V_reaction_free_energy_at_1_bar_kJ_mol": {"100 °C": -95.1, "200 °C": -97.7, "300 °C": -100.3, "400 °C": -102.9}, "paths": [{"whole_spin": "doublet", "tries": 224, "path": "The lowest found. A lower one may exist.", "stages": [{"saddle_between": "the reactants' complex and the products' complex, by descents on the potential, whose saddle is like this one", "imaginary_mode_cm-1": "308i", "enthalpy_over_the_free_reactants_at_298_K_kJ_mol": {"ωB97M-V": -8.6, "PW6B95-D3(BJ)": -19.6, "PBE0-D3(BJ)": -20.2, "r²SCAN-D4": -32.7, "range": "24.1 kJ/mol, 119% of their mean size", "signs": "agree"}, "of_which_zero_point_kJ_mol": 0.3, "entropy_at_298_K_J_mol_K": -130.4, "parting": ["C–H 1.16 Å, order 0.77"], "forming": ["O–H 1.53 Å, order 0.21"], "charge_on_the_first_reactants_atoms_e": 0.05, "spin_on_them": 0.26, "structure_Å": "W 0.00 0.00 0.00; C -0.04 -2.11 -0.15; H -0.44 -2.53 -1.08; H 1.02 -2.42 -0.05; H -0.59 -2.53 0.71; C -1.18 1.23 1.35; H -2.04 1.76 0.91; H -0.54 1.96 1.87; H -1.56 0.52 2.10; C 1.15 -0.02 1.79; H 1.64 0.96 1.93; H 1.94 -0.77 1.64; H 0.61 -0.27 2.71; C 1.73 0.25 -1.21; H 2.16 1.25 -1.27; H 2.48 -0.44 -0.79; H 1.47 -0.10 -2.23; C -2.05 -0.41 -0.60; H -2.76 0.41 -0.67; H -1.81 -0.78 -1.67; H -2.51 -1.27 -0.08; C -0.49 1.73 -1.23; H -0.20 1.58 -2.28; H 0.16 2.52 -0.81; H -1.53 2.09 -1.18; O -1.24 -1.01 -3.06; H -1.60 -0.17 -3.41"}], "lowest_complexes_found": [{"what": "the reactants' complex", "enthalpy_over_the_free_reactants_at_298_K_kJ_mol": {"ωB97M-V": -7.4, "PW6B95-D3(BJ)": -9.3, "PBE0-D3(BJ)": -7.5, "r²SCAN-D4": -9.5, "range": "2.1 kJ/mol, 25% of their mean size", "signs": "agree"}, "entropy_at_298_K_J_mol_K": -109.4, "parting": ["C–H 1.10 Å, order 0.93"], "forming": ["O–H 2.33 Å, order 0.00"], "charge_on_the_first_reactants_atoms_e": -0.01, "spin_on_them": 0.03}]}], "rates": {"°C": [100, 200, 300, 400], "log10_rate_constant_cm3_per_molecule_and_s": {"ωB97M-V": [-12.1, -12.2, -12.2, -12.2], "PW6B95-D3(BJ)": [-10.5, -11.0, -11.2, -11.4], "PBE0-D3(BJ)": [-10.5, -10.9, -11.2, -11.3], "r²SCAN-D4": [-9.4, -9.7, -10.1, -10.4], "range": [2.7, 2.5, 2.1, 1.8]}, "ωB97M-V_log10_chance_per_collision": [-2.8, -3.0, -3.0, -3.1], "ωB97M-V_limited_at_300_°C_by": "a saddle", "ωB97M-V_tunnelling_factor_at_the_highest_saddle": [1.0, 1.0, 1.0, 1.0]}, "doubts": ["Some of these results are doubtful; see the notes after them."], "notes_on_the_results": {"doubts": ["In ωB97X-D3(BJ) W(CH2)(CH3)5 has a doublet form at least 208 kJ/mol lower, in which a new C–C bond has formed, so it may not last.", "Its highest saddle lies below the free reactants in electronic energy, where transition-state theory overstates the rate. No barrier was sought on the way into the complex before it."]}, "run_times": ["search over shapes, conformers and spins, with the learned potential OrbMol-v2 (25 atoms): 59 s on 16 vCPUs (Intel Xeon).", "ωB97X-D3(BJ) relaxations and vibrations, and single points in four functionals, in PySCF, 2 runs (24 to 25 atoms): 1,721 to 3,377 s each on 8 vCPUs (AMD EPYC, Intel Xeon).", "search over shapes, conformers and spins, with the learned potential OrbMol-v2, 3 runs (2 to 24 atoms): 9 to 138 s each on 4 vCPUs (AMD EPYC, Intel Xeon).", "ωB97X-D3(BJ) relaxations and vibrations, and single points in four functionals, in PySCF, 2 runs (2 to 3 atoms): 7 to 18 s each on 4 vCPUs (AMD EPYC).", "search for a reaction's path, with the learned potential OrbMol-v2, 2 runs (27 atoms): 948 to 1,195 s each on 16 vCPUs (AMD EPYC, Intel Xeon).", "ωB97X-D3(BJ) saddle search and vibrations, and single points in four functionals, in PySCF (27 atoms): 2,709 s on 8 vCPUs (AMD EPYC).", "ωB97X-D3(BJ) relaxation of a complex, its vibrations, and single points in four functionals, in PySCF (27 atoms): 3,527 s on 8 vCPUs (AMD EPYC)."]}